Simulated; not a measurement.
{"formula": "CoVTe4", "space_group": "Pmn2_1", "property": "Bader charges", "method": {"name": "r²SCAN+rVV10, with Bader's analysis of the density", "program": "our DFT code", "known_error": "In our tests on over 100 crystals, our DFT code's and VASP's mean charges of an element differed by 0.01 e in the median, and by about 0.3 e at most, in perchlorates, where our DFT code's match a calculation with all the electrons."}, "notes": ["Sites are numbered by element in the order of the structure's list, and are given only where an element's atoms differ by 0.05 e or more.", "A Bader charge is not an oxidation state: in a salt it's usually smaller, and in an alloy it also counts how the atoms share the space.", "Our own script averages the atoms' charges, and gives any maximum of the density on a bond between two like atoms of a non-metal or metalloid to those atoms.", "Electrons between the atoms, as in an electride, count as an atom's unless the density has a maximum there.", "The values leave out spin–orbit coupling.", "The remaining notes are on the crystal's structure and ground state.", "A non-collinear magnetic order, of which none was calculated, may be lower.", "r²SCAN+rVV10 can give a metal moments that are too large, or that the real one lacks, and can choose the wrong order."], "caution": "The crystal's structure or ground state is in some doubt; see the notes after the results.", "structure": {"cell": {"a": 3.719, "b": 12.384, "c": 12.742}, "sites": [["Co", "2a", 0, 0.0362, 0], ["Co", "2a", 0, 0.2426, 0.4919], ["V", "2a", 0, 0.5522, 0.0015], ["V", "2a", 0, 0.7566, 0.4931], ["Te", "2a", 0, 0.0579, 0.3991], ["Te", "2a", 0, 0.1801, 0.8568], ["Te", "2a", 0, 0.3562, 0.1101], ["Te", "2a", 0, 0.3849, 0.6372], ["Te", "2a", 0, 0.5599, 0.3877], ["Te", "2a", 0, 0.7011, 0.8616], ["Te", "2a", 0, 0.8519, 0.0921], ["Te", "2a", 0, 0.9083, 0.6308]], "relaxed_in": "r²SCAN+rVV10", "starting_structure": "a guess, made by putting other elements into a known structure and scaling its cell"}, "values": {"mean_charges_e": {"Co": 0.09, "V": 1.13, "Te": -0.3}, "charges_of_unlike_sites_e": {"Te1": 0.04, "Te2": -0.45, "Te3": -0.51, "Te4": -0.43, "Te5": -0.51, "Te6": -0.29, "Te7": 0.05, "Te8": -0.33}, "mean_basin_volumes_Å3": {"Co": 12.1, "V": 11.1, "Te": 30.9}}, "ground_state": {"method": "r²SCAN+rVV10", "program": "our DFT code", "energy_above_hull_meV_per_atom": 72, "magnetic_order": "ferrimagnetic", "kind_of_order_is_decided_in_this_method": false}, "notes_on_the_results": {"notes": ["The remaining notes are on the crystal's structure and ground state.", "The magnetic order is undecided, since the lowest states are too close to rank with confidence."]}, "run_times": {"this_property": ["Our DFT code, r²SCAN+rVV10 single point with Bader charges (24 atoms, 160 k-points, spin-polarised): 5.7 min on 16 vCPUs (AMD EPYC)."]}}